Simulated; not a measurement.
{"material": "F-43m BeS(110) on R3m GeTe(11-20)", "family": "junctions of semiconductors and insulators", "design": {"substrate": "GeTe", "film": "BeS", "fit": 1}, "method": "One abrupt interface between two stoichiometric slabs in vacuum, at 0 K, with the film strained to the substrate. Indices are on the axes of each space group's standard setting. Each crystal was relaxed beforehand in r²SCAN+rVV10 in VASP. The learned potential PET-MAD ranked its faces and endings, and with D3 chose the arrangement, and but for magnetic metals and some other magnets set the film's thinning and inner displacements and each slab's far face, which DFT holds as they are. r²SCAN+rVV10 in our DFT code (PAW, 480 eV, dipole correction) relaxed up to 6 Å on each side of the interface, and the same atoms of each slab alone, for up to three pairs of endings. The values are those of the pair with the highest work of separation less the cost of its two cuts, which is the potential's less what the bare slabs gain in DFT. Band edges are those of the unstrained bulk crystals in HSE06, plus any spin–orbit shift, lined up by the atoms' potentials in each slab's middle, and followed to the interface along any field there. The spin–orbit shifts of GeTe are HSE06's own, on that build. They're how far the whole zone's edges move, against the mean potential, when the coupling is turned on.", "check_against_measurements": {"summary": "The valence offsets were compared with published measurements on 103 pairs, whatever face was measured, and the conduction offsets on 40, many of them derived from measured gaps. They were 0.91 and 0.93 eV off (root mean square). Half of the valence offsets were within 0.38 eV, but 19 missed by over 1 eV, and the worst by 3.9 eV. Sorted afterwards, those with a face that is said to be made neutral by a partly filled plane, or with a warning of a field, did no better than predicting no change, and those with a gap of over 6 eV were about 1.2 eV off. The work and the dipole are unchecked. About a fifth of the library was added after this comparison: most of its magnets, ordered alloys and semimetals, every crystal of over 24 atoms, and those with Pr, Nd or a noble gas.", "properties": {"valence offset": {"bar": "missed, with a mean error in a change of 0.92 eV, against a bar of 0.35 and 1.76 for predicting no change", "least_change_taken_as_resolved": "0.95 eV"}, "conduction offset": {"bar": "missed, with a mean error in a change of 0.70 eV, against a bar of 0.35 and 1.42 for predicting no change", "least_change_taken_as_resolved": "0.95 eV"}}}, "known_limit": "Our DFT code often warns that a k-mesh, which is shifted off Γ, lacks the crystal's symmetry. For 107 bulk crystals with that warning, the HSE06 gaps were within 0.1 eV of VASP's. Its effect on the slabs is untested.", "warnings": ["Nothing tests how far the two crystals would react in time, or whether this interface could be grown. Other faces, endings or oxygen contents can give very different values."], "caution": "Some of these results are doubtful; see the notes after them.", "substrate": {"formula": "GeTe", "space_group": "R3m", "lattice_lengths_A": [4.177, 4.177, 10.751], "face": "(11-20)", "cells_in_the_ending": 1, "outer_planes_before_relaxing": "GeTe, GeTe at 2.1 Å", "on_the_relaxed_bare_face": "each element's outermost atom lies at a depth of 0.0 Å for Te and 0.2 Å for Ge", "hse06_gap_eV": 0.6, "r2scan_rvv10_gap_without_spin_orbit_coupling_eV": 0.55, "spin_orbit_coupling_included": true, "bare_ionisation_energy_eV": 4.69, "bare_electron_affinity_eV": 4.08}, "film": {"formula": "BeS", "space_group": "F-43m", "lattice_lengths_A": [4.865, 4.865, 4.865], "face": "(110)", "cells_in_the_ending": 1, "outer_planes_before_relaxing": "BeS, BeS at 1.7 Å", "on_the_relaxed_bare_face": "each element's outermost atom lies at a depth of 0.0 Å for S and 0.5 Å for Be", "note": "The lattice lengths are the unstrained crystal's, and the bare levels the strained film's.", "hse06_gap_eV": 4.08, "r2scan_rvv10_gap_without_spin_orbit_coupling_eV": 3.53, "spin_orbit_coupling_included": false, "bare_ionisation_energy_eV": 7.26, "bare_electron_affinity_eV": 3.18}, "fit": "3 cells of BeS(110) on 2 of GeTe(11-20), with [1-1-2] along [2-201], in 51.9 Å² and 110 atoms; the film is strained by +4.2% and −0.9% in the plane and −0.9% along its normal", "values": {"valence_offset_eV": -2.29, "conduction_offset_eV": 1.19, "work_of_separation_J_per_m2": 0.24, "shortest_distance_across_A": 2.62, "interface_dipole_eV": 0.28, "alignment": "straddling (type I), with the lower conduction edge in GeTe and the higher valence edge in GeTe"}, "standard_errors": {}, "definitions": {"valence_offset_eV": "The film's valence edge less the substrate's.", "conduction_offset_eV": "The film's conduction edge less the substrate's.", "work_of_separation_J_per_m2": "The energy to part the interface into two relaxed slabs, with the film still strained.", "shortest_distance_across_A": "The shortest distance between an atom of the substrate and one of the film.", "interface_dipole_eV": "How far joining raises the film's levels against the substrate's, from where a common vacuum level puts them."}, "search": ["the learned potential PET-MAD, with D3's dispersion, relaxed 32 placings, and has a work of separation of 0.32 J/m² for this one", "GeTe ends, before relaxing and in one cell of its face, in GeTe, GeTe at 2.1 Å", "BeS ends, before relaxing and in one cell of its face, in BeS, BeS at 1.7 Å"], "other_endings": [], "bonding": "shortest distance across 2.62 Å (Be–Te, the film's atom first); contacts within 1.17 times their covalent radii and 0.7 Å of both atoms' shortest: Be–Te 1.9 per nm² at 2.62 Å", "structure": {"cell_A": [[0.281, 6.002, 0.0], [-8.639, 0.0, 0.0], [0.0, 0.0, 53.76]], "symbols": "Ge Te Ge Te Ge Te Ge Te Ge Te Ge Te Ge Te Ge Te Ge Te Ge Te Ge Te Ge Te Ge Te Ge Te Ge Te Ge Te Ge Te Ge Te Ge Te Ge Te Ge Te Ge Te Be S Be S Be S Be S Be S Be S Be S Be S Be S Be S Be S Be S Be S Be S Be S Be S Be S Be S Be S Be S Be S Be S Be S Be S Be S Be S Be S Be S Be S Be S Be S Be S Be S", "substrate_atoms": 44, "positions_from_the_learned_potential_A": [[-0.3, 0.07, 6.79], [-0.21, 2.76, 6.52], [-2.24, 2.94, 8.4], [-2.24, 5.78, 8.59], [-0.09, 0.08, 10.86], [-0.18, 2.79, 10.79], [-2.04, 2.99, 12.85], [-2.19, 5.79, 12.85], [0.26, 5.99, 14.94], [-0.17, 2.79, 14.94], [-2.04, 2.99, 17.03], [-2.19, 5.79, 17.03], [0.26, 5.99, 19.11], [-0.17, 2.79, 19.11], [-2.04, 2.99, 21.2], [-2.19, 5.79, 21.2], [-0.06, 0.12, 23.24], [-0.17, 2.82, 23.23], [-2.16, 3.02, 25.79], [-2.27, 5.83, 25.4], [-0.04, 5.96, 27.53], [-0.11, 3.26, 27.78], [-4.62, 0.07, 6.79], [-4.53, 2.76, 6.52], [-6.56, 2.94, 8.4], [-6.56, 5.78, 8.59], [-4.41, 0.08, 10.86], [-4.5, 2.79, 10.79], [-6.36, 2.99, 12.85], [-6.51, 5.79, 12.85], [-4.06, 5.99, 14.94], [-4.49, 2.79, 14.94], [-6.36, 2.99, 17.03], [-6.51, 5.79, 17.03], [-4.06, 5.99, 19.11], [-4.49, 2.79, 19.11], [-6.36, 2.99, 21.2], [-6.51, 5.79, 21.2], [-4.39, 0.01, 23.25], [-4.5, 2.81, 23.28], [-6.41, 3.02, 25.44], [-6.52, 5.88, 25.55], [-4.55, 0.12, 27.27], [-4.52, 2.82, 27.35], [-3.64, 4.35, 46.76], [-2.81, 2.58, 47.24], [-3.56, 1.62, 45.53], [-2.64, 5.62, 45.49], [-3.42, 4.62, 43.77], [-2.79, 2.61, 43.79], [-3.56, 1.62, 42.09], [-2.64, 5.62, 42.09], [-3.42, 4.62, 40.39], [-2.78, 2.62, 40.39], [-3.56, 1.62, 38.68], [-2.64, 5.62, 38.68], [-3.42, 4.62, 36.98], [-2.78, 2.62, 36.98], [-3.56, 1.62, 35.27], [-2.64, 5.62, 35.27], [-3.42, 4.62, 33.61], [-2.78, 2.61, 33.59], [-3.53, 1.62, 31.88], [-2.62, 5.62, 31.88], [-3.61, 4.35, 30.62], [-2.79, 2.56, 30.19], [-6.7, 0.35, 46.76], [-5.59, 4.58, 47.24], [-6.35, 3.62, 45.53], [-5.71, 1.62, 45.49], [-6.49, 0.62, 43.77], [-5.57, 4.61, 43.79], [-6.35, 3.62, 42.09], [-5.71, 1.62, 42.09], [-6.49, 0.62, 40.39], [-5.57, 4.62, 40.39], [-6.35, 3.62, 38.68], [-5.71, 1.62, 38.68], [-6.49, 0.62, 36.98], [-5.57, 4.62, 36.98], [-6.35, 3.62, 35.27], [-5.71, 1.62, 35.27], [-6.49, 0.62, 33.61], [-5.57, 4.62, 33.58], [-6.36, 3.64, 31.87], [-5.68, 1.64, 31.9], [-6.64, 0.38, 30.64], [-5.58, 4.61, 30.17], [-0.85, 2.35, 46.76], [-0.02, 0.58, 47.24], [-0.5, 5.62, 45.53], [0.15, 3.62, 45.49], [-0.64, 2.62, 43.77], [-0.0, 0.61, 43.79], [-0.49, 5.62, 42.09], [0.15, 3.62, 42.09], [-0.63, 2.62, 40.39], [0.0, 0.62, 40.39], [-0.49, 5.62, 38.68], [0.15, 3.62, 38.68], [-0.63, 2.62, 36.98], [0.0, 0.62, 36.98], [-0.49, 5.62, 35.27], [0.15, 3.62, 35.27], [-0.63, 2.62, 33.57], [0.01, 0.61, 33.56], [-0.49, 5.58, 31.86], [0.15, 3.6, 31.83], [-0.73, 2.54, 30.24], [-8.61, 0.59, 30.17]], "relaxed_positions_A": [[-0.3, 0.07, 6.79], [-0.21, 2.76, 6.52], [-2.24, 2.94, 8.4], [-2.24, 5.78, 8.59], [-0.09, 0.08, 10.86], [-0.18, 2.79, 10.79], [-2.04, 2.99, 12.85], [-2.19, 5.79, 12.85], [0.26, 5.99, 14.94], [-0.17, 2.79, 14.94], [-2.04, 2.99, 17.03], [-2.19, 5.79, 17.03], [0.26, 5.99, 19.11], [-0.17, 2.79, 19.11], [-2.04, 2.99, 21.2], [-2.19, 5.79, 21.2], [-0.08, 0.11, 23.23], [-0.2, 2.81, 23.28], [-2.18, 3.02, 25.76], [-2.27, 5.82, 25.37], [-0.05, 5.91, 27.45], [-0.16, 3.19, 27.75], [-4.62, 0.07, 6.79], [-4.53, 2.76, 6.52], [-6.56, 2.94, 8.4], [-6.56, 5.78, 8.59], [-4.41, 0.08, 10.86], [-4.5, 2.79, 10.79], [-6.36, 2.99, 12.85], [-6.51, 5.79, 12.85], [-4.06, 5.99, 14.94], [-4.49, 2.79, 14.94], [-6.36, 2.99, 17.03], [-6.51, 5.79, 17.03], [-4.06, 5.99, 19.11], [-4.49, 2.79, 19.11], [-6.36, 2.99, 21.2], [-6.51, 5.79, 21.2], [-4.4, -0.01, 23.19], [-4.48, 2.81, 23.27], [-6.39, 2.97, 25.32], [-6.56, 5.83, 25.51], [-4.57, 0.15, 27.23], [-4.58, 2.8, 27.31], [-3.64, 4.33, 46.79], [-2.81, 2.56, 47.27], [-3.57, 1.6, 45.56], [-2.65, 5.6, 45.52], [-3.43, 4.6, 43.8], [-2.79, 2.59, 43.82], [-3.57, 1.6, 42.12], [-2.65, 5.6, 42.12], [-3.43, 4.61, 40.42], [-2.79, 2.6, 40.42], [-3.57, 1.6, 38.71], [-2.65, 5.6, 38.71], [-3.43, 4.61, 37.01], [-2.79, 2.6, 37.01], [-3.57, 1.6, 35.3], [-2.65, 5.6, 35.3], [-3.43, 4.6, 33.62], [-2.79, 2.59, 33.61], [-3.55, 1.61, 31.89], [-2.63, 5.61, 31.9], [-3.62, 4.35, 30.62], [-2.81, 2.56, 30.21], [-6.71, 0.33, 46.79], [-5.6, 4.56, 47.27], [-6.35, 3.6, 45.56], [-5.71, 1.6, 45.52], [-6.5, 0.6, 43.8], [-5.58, 4.59, 43.82], [-6.35, 3.61, 42.12], [-5.71, 1.6, 42.12], [-6.49, 0.6, 40.42], [-5.57, 4.6, 40.42], [-6.35, 3.61, 38.71], [-5.71, 1.6, 38.71], [-6.49, 0.6, 37.01], [-5.57, 4.6, 37.01], [-6.35, 3.61, 35.3], [-5.71, 1.6, 35.3], [-6.5, 0.6, 33.62], [-5.58, 4.6, 33.61], [-6.38, 3.62, 31.87], [-5.7, 1.62, 31.92], [-6.65, 0.38, 30.63], [-5.59, 4.59, 30.19], [-0.85, 2.33, 46.79], [-0.03, 0.56, 47.27], [-0.5, 5.6, 45.56], [0.14, 3.6, 45.52], [-0.64, 2.6, 43.8], [-0.01, 0.59, 43.82], [-0.5, 5.61, 42.12], [0.14, 3.6, 42.12], [-0.64, 2.6, 40.42], [-0.0, 0.6, 40.42], [-0.5, 5.61, 38.71], [0.14, 3.6, 38.71], [-0.64, 2.6, 37.01], [-0.0, 0.6, 37.01], [-0.5, 5.61, 35.3], [0.14, 3.6, 35.3], [-0.64, 2.61, 33.58], [-0.01, 0.59, 33.59], [-0.49, 5.58, 31.86], [0.13, 3.59, 31.85], [-0.75, 2.53, 30.22], [-8.62, 0.57, 30.17]], "largest_force_eV_per_A": 0.024}, "notes_on_the_results": {"warnings": ["The comparison with measurements had no search of the whole zone, and took every spin–orbit shift from r²SCAN, so it doesn't test how the edges of GeTe are found here."]}, "run_times": ["structure search with the learned potential PET-MAD and D3 (110 atoms): 193 s on 16 vCPUs (Intel Xeon).", "r²SCAN+rVV10 potentials and edges of a bulk crystal in our DFT code, 2 runs (2 atoms): 4 to 11 s each on 16 vCPUs (AMD EPYC).", "HSE06 band edges of a bulk crystal in our DFT code, 2 runs (2 atoms): 6 to 11 s each on 16 vCPUs (AMD EPYC).", "r²SCAN+rVV10 relaxation of a slab in our DFT code, 3 runs (44 to 110 atoms): 52 to 262 s each on 16 vCPUs (Intel Xeon).", "r²SCAN+rVV10 single point of a slab in our DFT code, 3 runs (44 to 110 atoms): 53 to 155 s each on 16 vCPUs (Intel Xeon).", "HSE06 band edges of GeTe, at listed points and over the zone, in our DFT code (2 atoms): 11 s on 16 vCPUs (AMD EPYC).", "HSE06 band edges of GeTe over the zone, without and with spin–orbit coupling, each started from r²SCAN, in our DFT code (2 atoms): 110 s on 16 vCPUs (Intel Xeon).", "HSE06 band edges of BeS, at listed points and over the zone, in our DFT code (2 atoms): 8 s on 16 vCPUs (AMD EPYC)."]}